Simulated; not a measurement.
{"material": "F-43m AlAs(110) on P6₃/mmc WSe₂(0001)", "family": "junctions of semiconductors and insulators", "design": {"substrate": "WSe2", "film": "AlAs", "fit": 1}, "method": "One abrupt interface between two stoichiometric slabs in vacuum, at 0 K, with the film strained to the substrate. Indices are on the axes of each space group's standard setting. Each crystal was relaxed beforehand in r²SCAN+rVV10 in VASP. The learned potential PET-MAD ranked its faces and endings, and with D3 chose the arrangement, and but for magnetic metals and some other magnets set the film's thinning and inner displacements and each slab's far face, which DFT holds as they are. r²SCAN+rVV10 in our DFT code (PAW, 480 eV, dipole correction) relaxed up to 6 Å on each side of the interface, and the same atoms of each slab alone, for up to three pairs of endings. The values are those of the pair with the highest work of separation less the cost of its two cuts, which is the potential's less what the bare slabs gain in DFT. Band edges are those of the unstrained bulk crystals in HSE06, plus any spin–orbit shift from r²SCAN in VASP, lined up by the atoms' potentials in each slab's middle, and followed to the interface along any field there.", "check_against_measurements": {"summary": "The valence offsets were compared with published measurements on 103 pairs, whatever face was measured, and the conduction offsets on 40, many of them derived from measured gaps. They were 0.91 and 0.93 eV off (root mean square). Half of the valence offsets were within 0.38 eV, but 19 missed by over 1 eV, and the worst by 3.9 eV. Sorted afterwards, those with a face that is said to be made neutral by a partly filled plane, or with a warning of a field, did no better than predicting no change, and those with a gap of over 6 eV were about 1.2 eV off. The work and the dipole are unchecked. About a fifth of the library was added after this comparison: most of its magnets, ordered alloys and semimetals, every crystal of over 24 atoms, and those with Pr, Nd or a noble gas.", "properties": {"valence offset": {"bar": "missed, with a mean error in a change of 0.92 eV, against a bar of 0.35 and 1.76 for predicting no change", "least_change_taken_as_resolved": "0.95 eV"}, "conduction offset": {"bar": "missed, with a mean error in a change of 0.70 eV, against a bar of 0.35 and 1.42 for predicting no change", "least_change_taken_as_resolved": "0.95 eV"}}}, "known_limit": "Our DFT code often warns that a k-mesh, which is shifted off Γ, lacks the crystal's symmetry. For 107 bulk crystals with that warning, the HSE06 gaps were within 0.1 eV of VASP's. Its effect on the slabs is untested.", "warnings": ["Nothing tests how far the two crystals would react in time, or whether this interface could be grown. Other faces, endings or oxygen contents can give very different values."], "substrate": {"formula": "WSe2", "space_group": "P6_3/mmc", "lattice_lengths_A": [3.299, 3.299, 13.083], "face": "(0001)", "cells_in_the_ending": 1, "outer_planes_before_relaxing": "Se, W at 1.7 Å", "on_the_relaxed_bare_face": "each element's outermost atom lies at a depth of 0.0 Å for Se and 1.7 Å for W", "hse06_gap_eV": 1.42, "r2scan_rvv10_gap_without_spin_orbit_coupling_eV": 1.12, "spin_orbit_coupling_included": true, "bare_ionisation_energy_eV": 5.12, "bare_electron_affinity_eV": 3.7}, "film": {"formula": "AlAs", "space_group": "F-43m", "lattice_lengths_A": [5.667, 5.667, 5.667], "face": "(110)", "cells_in_the_ending": 1, "outer_planes_before_relaxing": "AlAs, AlAs at 2.0 Å", "on_the_relaxed_bare_face": "each element's outermost atom lies at a depth of 0.0 Å for As and 0.7 Å for Al", "note": "The lattice lengths are the unstrained crystal's, and the bare levels the strained film's.", "hse06_gap_eV": 1.98, "r2scan_rvv10_gap_without_spin_orbit_coupling_eV": 1.76, "spin_orbit_coupling_included": true, "bare_ionisation_energy_eV": 5.75, "bare_electron_affinity_eV": 3.77}, "fit": "5 cells of AlAs(110) on 12 of WSe₂(0001), with [1-1-1] along [11-20], in 113.1 Å² and 234 atoms; the film is strained by +0.8% and −1.2% in the plane and +0.2% along its normal", "values": {"valence_offset_eV": -0.62, "conduction_offset_eV": -0.05, "work_of_separation_J_per_m2": 0.24, "shortest_distance_across_A": 3.47, "interface_dipole_eV": 0.01, "alignment": "between types I and II, as the two conduction edges are nearly level"}, "standard_errors": {}, "definitions": {"valence_offset_eV": "The film's valence edge less the substrate's.", "conduction_offset_eV": "The film's conduction edge less the substrate's.", "work_of_separation_J_per_m2": "The energy to part the interface into two relaxed slabs, with the film still strained.", "shortest_distance_across_A": "The shortest distance between an atom of the substrate and one of the film.", "interface_dipole_eV": "How far joining raises the film's levels against the substrate's, from where a common vacuum level puts them."}, "search": ["the learned potential PET-MAD, with D3's dispersion, relaxed 32 placings, and has a work of separation of 0.26 J/m² for this one", "WSe₂ ends, before relaxing and in one cell of its face, in Se, W at 1.7 Å", "AlAs ends, before relaxing and in one cell of its face, in AlAs, AlAs at 2.0 Å"], "other_endings": [], "bonding": "shortest distance across 3.47 Å (As–Se, the film's atom first); contacts within 1.17 times their covalent radii and 0.7 Å of both atoms' shortest: none", "structure": {"cell_A": [[-9.898, 0.0, 0.0], [3.299, -11.429, 0.0], [0.0, 0.0, 56.0]], "symbols": "Se W Se Se W Se Se W Se Se W Se Se W Se Se W Se Se W Se Se W Se Se W Se Se W Se Se W Se Se W Se Se W Se Se W Se Se W Se Se W Se Se W Se Se W Se Se W Se Se W Se Se W Se Se W Se Se W Se Se W Se Se W Se Se W Se Se W Se Se W Se Se W Se Se W Se Se W Se Se W Se Se W Se Se W Se Se W Se Se W Se Se W Se Se W Se Se W Se Se W Se Se W Se Se W Se Se W Se Se W Se Se W Se Se W Se Se W Se Se W Se Al As Al As Al As Al As Al As Al As Al As Al As Al As Al As Al As Al As Al As Al As Al As Al As Al As Al As Al As Al As Al As Al As Al As Al As Al As Al As Al As Al As Al As Al As Al As Al As Al As Al As Al As Al As Al As Al As Al As Al As Al As Al As Al As Al As Al As", "substrate_atoms": 144, "positions_from_the_learned_potential_A": [[-3.29, -7.63, 6.53], [-4.95, -6.67, 8.19], [-3.3, -7.63, 9.85], [-4.95, -6.67, 13.17], [-3.3, -7.62, 14.84], [-4.95, -6.67, 16.5], [-3.3, -7.62, 19.71], [-4.95, -6.67, 21.38], [-3.3, -7.62, 23.04], [-4.91, -6.68, 26.36], [-3.27, -7.64, 28.03], [-4.92, -6.69, 29.7], [-4.94, -4.77, 6.53], [-6.59, -3.82, 8.19], [-4.95, -4.77, 9.85], [-6.6, -3.81, 13.17], [-4.95, -4.76, 14.84], [-6.6, -3.81, 16.5], [-4.95, -4.76, 19.71], [-6.6, -3.81, 21.38], [-4.95, -4.76, 23.04], [-6.56, -3.83, 26.37], [-4.92, -4.78, 28.03], [-6.58, -3.84, 29.68], [-6.59, -1.91, 6.53], [-8.24, -0.96, 8.19], [-6.59, -1.91, 9.85], [-8.25, -0.95, 13.17], [-6.6, -1.9, 14.84], [-8.25, -0.95, 16.5], [-6.6, -1.9, 19.71], [-8.25, -0.95, 21.38], [-6.6, -1.9, 23.04], [-8.21, -0.97, 26.36], [-6.57, -1.92, 28.03], [-8.22, -0.97, 29.69], [0.01, -7.63, 6.53], [-1.65, -6.67, 8.19], [0.0, -7.63, 9.85], [-1.65, -6.67, 13.17], [0.0, -7.62, 14.84], [-1.65, -6.67, 16.5], [0.0, -7.62, 19.71], [-1.65, -6.67, 21.38], [0.0, -7.62, 23.04], [-1.62, -6.69, 26.36], [0.04, -7.64, 28.01], [-1.6, -6.67, 29.67], [-1.64, -4.77, 6.53], [-3.3, -3.82, 8.19], [-1.65, -4.77, 9.85], [-3.3, -3.81, 13.17], [-1.65, -4.76, 14.84], [-3.3, -3.81, 16.5], [-1.65, -4.76, 19.71], [-3.3, -3.81, 21.38], [-1.65, -4.76, 23.04], [-3.28, -3.83, 26.36], [-1.62, -4.77, 28.01], [-3.26, -3.83, 29.69], [-3.29, -1.91, 6.53], [-4.95, -0.96, 8.19], [-3.3, -1.91, 9.85], [-4.95, -0.95, 13.17], [-3.3, -1.9, 14.84], [-4.95, -0.95, 16.5], [-3.3, -1.9, 19.71], [-4.95, -0.95, 21.38], [-3.3, -1.9, 23.04], [-4.92, -0.97, 26.37], [-3.27, -1.92, 28.02], [-4.91, -0.97, 29.69], [-1.64, -10.48, 6.53], [-3.3, -9.53, 8.19], [-1.65, -10.48, 9.85], [-3.3, -9.52, 13.17], [-1.65, -10.48, 14.84], [-3.3, -9.52, 16.5], [-1.65, -10.48, 19.71], [-3.3, -9.52, 21.38], [-1.65, -10.48, 23.04], [-3.27, -9.54, 26.37], [-1.62, -10.49, 28.03], [-3.27, -9.54, 29.7], [-6.59, -7.63, 6.53], [1.65, -6.67, 8.19], [-6.59, -7.63, 9.85], [1.65, -6.67, 13.17], [-6.6, -7.62, 14.84], [1.65, -6.67, 16.5], [-6.6, -7.62, 19.71], [1.65, -6.67, 21.38], [-6.6, -7.62, 23.04], [1.68, -6.69, 26.35], [-6.57, -7.64, 28.02], [1.68, -6.69, 29.68], [-8.24, -4.77, 6.53], [0.0, -3.82, 8.19], [-8.24, -4.77, 9.85], [0.0, -3.81, 13.17], [-8.25, -4.76, 14.84], [0.0, -3.81, 16.5], [-8.25, -4.76, 19.71], [0.0, -3.81, 21.38], [-8.25, -4.76, 23.04], [0.03, -3.83, 26.34], [-8.22, -4.78, 28.01], [0.03, -3.82, 29.67], [0.01, -1.91, 6.53], [-1.65, -0.96, 8.19], [0.0, -1.91, 9.85], [-1.65, -0.95, 13.17], [0.0, -1.9, 14.84], [-1.65, -0.95, 16.5], [0.0, -1.9, 19.71], [-1.65, -0.95, 21.38], [0.0, -1.9, 23.04], [-1.62, -0.98, 26.35], [0.04, -1.92, 28.0], [-1.6, -0.98, 29.66], [1.66, -10.48, 6.53], [0.0, -9.53, 8.19], [1.65, -10.48, 9.85], [0.0, -9.52, 13.17], [1.65, -10.48, 14.84], [0.0, -9.52, 16.5], [1.65, -10.48, 19.71], [0.0, -9.52, 21.38], [1.65, -10.48, 23.04], [0.02, -9.54, 26.35], [1.67, -10.5, 28.01], [0.04, -9.54, 29.69], [-4.94, -10.48, 6.53], [-6.59, -9.53, 8.19], [-4.95, -10.48, 9.85], [-6.6, -9.52, 13.17], [-4.95, -10.48, 14.84], [-6.6, -9.52, 16.5], [-4.95, -10.48, 19.71], [-6.6, -9.52, 21.38], [-4.95, -10.48, 23.04], [-6.56, -9.54, 26.35], [-4.92, -10.5, 28.02], [-6.58, -9.55, 29.66], [-4.74, -0.6, 48.78], [-5.73, -9.54, 49.47], [-5.0, -10.53, 47.34], [-2.54, -10.54, 47.23], [-4.98, -0.27, 45.22], [-5.81, -9.43, 45.26], [-4.99, -10.54, 43.24], [-2.53, -10.55, 43.24], [-4.99, -0.25, 41.23], [-5.83, -9.4, 41.23], [-4.99, -10.54, 39.22], [-2.53, -10.55, 39.22], [-4.98, -0.26, 37.24], [-5.82, -9.42, 37.2], [-5.01, -10.53, 35.15], [-2.55, -10.54, 35.24], [-4.77, -0.58, 33.66], [-5.73, -9.56, 33.02], [-4.74, -7.46, 48.78], [0.87, -4.97, 49.47], [1.59, -5.96, 47.34], [-5.84, -5.97, 47.23], [-4.98, -7.12, 45.22], [0.78, -4.86, 45.26], [1.6, -5.97, 43.24], [-5.83, -5.98, 43.24], [-4.99, -7.11, 41.23], [0.77, -4.83, 41.23], [1.6, -5.97, 39.22], [-5.83, -5.98, 39.22], [-4.99, -7.12, 37.24], [0.78, -4.85, 37.2], [1.59, -5.95, 35.13], [-5.84, -5.97, 35.22], [-4.76, -7.45, 33.65], [0.86, -4.99, 32.99], [-8.04, -2.89, 48.78], [-2.43, -0.4, 49.47], [-1.71, -1.39, 47.34], [-9.14, -1.4, 47.23], [-8.28, -2.55, 45.22], [-2.51, -0.28, 45.26], [-1.69, -1.4, 43.24], [-9.13, -1.4, 43.24], [-8.29, -2.54, 41.23], [-2.53, -0.26, 41.23], [-1.69, -1.4, 39.22], [-9.13, -1.4, 39.22], [-8.29, -2.54, 37.23], [-2.52, -0.28, 37.2], [-1.72, -1.38, 35.12], [-9.15, -1.4, 35.22], [-8.06, -2.88, 33.64], [-2.46, -0.38, 33.01], [1.86, -9.75, 48.78], [-2.43, -7.26, 49.47], [-1.71, -8.24, 47.34], [0.76, -8.26, 47.23], [1.62, -9.41, 45.22], [-2.51, -7.14, 45.26], [-1.69, -8.25, 43.24], [0.77, -8.26, 43.24], [1.6, -9.4, 41.23], [-2.53, -7.12, 41.23], [-1.69, -8.25, 39.22], [0.77, -8.26, 39.22], [1.61, -9.4, 37.24], [-2.52, -7.13, 37.2], [-1.71, -8.24, 35.15], [0.76, -8.25, 35.22], [1.85, -9.73, 33.66], [-2.44, -7.28, 33.02], [-1.44, -5.18, 48.78], [-5.73, -2.69, 49.47], [-5.0, -3.67, 47.34], [-2.54, -3.69, 47.23], [-1.68, -4.84, 45.22], [-5.81, -2.57, 45.26], [-4.99, -3.68, 43.24], [-2.53, -3.69, 43.24], [-1.69, -4.82, 41.23], [-5.83, -2.55, 41.23], [-4.99, -3.68, 39.22], [-2.53, -3.69, 39.22], [-1.69, -4.83, 37.23], [-5.82, -2.56, 37.2], [-5.01, -3.67, 35.13], [-2.54, -3.69, 35.22], [-1.46, -5.17, 33.65], [-5.74, -2.68, 33.01]], "relaxed_positions_A": [[-3.29, -7.63, 6.53], [-4.95, -6.67, 8.19], [-3.3, -7.63, 9.85], [-4.95, -6.67, 13.17], [-3.3, -7.62, 14.84], [-4.95, -6.67, 16.5], [-3.3, -7.62, 19.71], [-4.95, -6.67, 21.38], [-3.3, -7.62, 23.04], [-4.92, -6.68, 26.34], [-3.27, -7.63, 28.01], [-4.92, -6.69, 29.68], [-4.94, -4.77, 6.53], [-6.59, -3.82, 8.19], [-4.95, -4.77, 9.85], [-6.6, -3.81, 13.17], [-4.95, -4.76, 14.84], [-6.6, -3.81, 16.5], [-4.95, -4.76, 19.71], [-6.6, -3.81, 21.38], [-4.95, -4.76, 23.04], [-6.57, -3.82, 26.34], [-4.92, -4.78, 28.01], [-6.58, -3.83, 29.67], [-6.59, -1.91, 6.53], [-8.24, -0.96, 8.19], [-6.59, -1.91, 9.85], [-8.25, -0.95, 13.17], [-6.6, -1.9, 14.84], [-8.25, -0.95, 16.5], [-6.6, -1.9, 19.71], [-8.25, -0.95, 21.38], [-6.6, -1.9, 23.04], [-8.21, -0.96, 26.33], [-6.57, -1.92, 28.01], [-8.23, -0.97, 29.67], [0.01, -7.63, 6.53], [-1.65, -6.67, 8.19], [0.0, -7.63, 9.85], [-1.65, -6.67, 13.17], [0.0, -7.62, 14.84], [-1.65, -6.67, 16.5], [0.0, -7.62, 19.71], [-1.65, -6.67, 21.38], [0.0, -7.62, 23.04], [-1.63, -6.68, 26.33], [0.03, -7.63, 27.99], [-1.61, -6.67, 29.65], [-1.64, -4.77, 6.53], [-3.3, -3.82, 8.19], [-1.65, -4.77, 9.85], [-3.3, -3.81, 13.17], [-1.65, -4.76, 14.84], [-3.3, -3.81, 16.5], [-1.65, -4.76, 19.71], [-3.3, -3.81, 21.38], [-1.65, -4.76, 23.04], [-3.28, -3.82, 26.33], [-1.62, -4.77, 27.99], [-3.26, -3.82, 29.67], [-3.29, -1.91, 6.53], [-4.95, -0.96, 8.19], [-3.3, -1.91, 9.85], [-4.95, -0.95, 13.17], [-3.3, -1.9, 14.84], [-4.95, -0.95, 16.5], [-3.3, -1.9, 19.71], [-4.95, -0.95, 21.38], [-3.3, -1.9, 23.04], [-4.92, -0.97, 26.34], [-3.27, -1.92, 28.0], [-4.92, -0.96, 29.67], [-1.64, -10.48, 6.53], [-3.3, -9.53, 8.19], [-1.65, -10.48, 9.85], [-3.3, -9.52, 13.17], [-1.65, -10.48, 14.84], [-3.3, -9.52, 16.5], [-1.65, -10.48, 19.71], [-3.3, -9.52, 21.38], [-1.65, -10.48, 23.04], [-3.27, -9.54, 26.34], [-1.62, -10.49, 28.0], [-3.27, -9.54, 29.68], [-6.59, -7.63, 6.53], [1.65, -6.67, 8.19], [-6.59, -7.63, 9.85], [1.65, -6.67, 13.17], [-6.6, -7.62, 14.84], [1.65, -6.67, 16.5], [-6.6, -7.62, 19.71], [1.65, -6.67, 21.38], [-6.6, -7.62, 23.04], [1.68, -6.68, 26.32], [-6.57, -7.63, 27.99], [1.68, -6.69, 29.66], [-8.24, -4.77, 6.53], [0.0, -3.82, 8.19], [-8.24, -4.77, 9.85], [0.0, -3.81, 13.17], [-8.25, -4.76, 14.84], [0.0, -3.81, 16.5], [-8.25, -4.76, 19.71], [0.0, -3.81, 21.38], [-8.25, -4.76, 23.04], [0.03, -3.83, 26.32], [-8.22, -4.78, 27.99], [0.02, -3.82, 29.65], [0.01, -1.91, 6.53], [-1.65, -0.96, 8.19], [0.0, -1.91, 9.85], [-1.65, -0.95, 13.17], [0.0, -1.9, 14.84], [-1.65, -0.95, 16.5], [0.0, -1.9, 19.71], [-1.65, -0.95, 21.38], [0.0, -1.9, 23.04], [-1.63, -0.97, 26.32], [0.03, -1.92, 27.98], [-1.61, -0.97, 29.64], [1.66, -10.48, 6.53], [0.0, -9.53, 8.19], [1.65, -10.48, 9.85], [0.0, -9.52, 13.17], [1.65, -10.48, 14.84], [0.0, -9.52, 16.5], [1.65, -10.48, 19.71], [0.0, -9.52, 21.38], [1.65, -10.48, 23.04], [0.02, -9.54, 26.32], [1.67, -10.49, 27.98], [0.03, -9.54, 29.66], [-4.94, -10.48, 6.53], [-6.59, -9.53, 8.19], [-4.95, -10.48, 9.85], [-6.6, -9.52, 13.17], [-4.95, -10.48, 14.84], [-6.6, -9.52, 16.5], [-4.95, -10.48, 19.71], [-6.6, -9.52, 21.38], [-4.95, -10.48, 23.04], [-6.57, -9.54, 26.33], [-4.92, -10.49, 28.0], [-6.59, -9.54, 29.64], [-4.74, -0.61, 48.8], [-5.73, -9.55, 49.49], [-5.0, -10.53, 47.36], [-2.54, -10.54, 47.24], [-4.98, -0.27, 45.24], [-5.81, -9.43, 45.28], [-4.99, -10.54, 43.25], [-2.53, -10.55, 43.25], [-4.99, -0.25, 41.24], [-5.83, -9.41, 41.25], [-4.99, -10.54, 39.24], [-2.53, -10.55, 39.24], [-4.99, -0.26, 37.25], [-5.82, -9.42, 37.22], [-5.01, -10.52, 35.15], [-2.55, -10.54, 35.24], [-4.77, -0.58, 33.66], [-5.73, -9.56, 33.01], [-4.74, -7.46, 48.8], [0.87, -4.98, 49.49], [1.59, -5.96, 47.36], [-5.84, -5.97, 47.24], [-4.98, -7.13, 45.24], [0.78, -4.86, 45.28], [1.6, -5.97, 43.25], [-5.83, -5.98, 43.25], [-4.99, -7.11, 41.24], [0.77, -4.84, 41.25], [1.6, -5.97, 39.24], [-5.83, -5.98, 39.24], [-4.99, -7.12, 37.24], [0.78, -4.85, 37.21], [1.59, -5.95, 35.14], [-5.84, -5.97, 35.23], [-4.76, -7.45, 33.65], [0.86, -4.98, 32.99], [-8.04, -2.89, 48.8], [-2.43, -0.4, 49.49], [-1.71, -1.39, 47.36], [-9.14, -1.4, 47.24], [-8.28, -2.55, 45.24], [-2.51, -0.29, 45.28], [-1.7, -1.4, 43.25], [-9.13, -1.41, 43.25], [-8.29, -2.54, 41.24], [-2.53, -0.26, 41.25], [-1.7, -1.4, 39.24], [-9.13, -1.41, 39.24], [-8.29, -2.55, 37.24], [-2.52, -0.28, 37.21], [-1.71, -1.38, 35.14], [-9.14, -1.4, 35.23], [-8.06, -2.87, 33.65], [-2.45, -0.39, 33.01], [1.86, -9.75, 48.8], [-2.43, -7.26, 49.49], [-1.71, -8.25, 47.36], [0.76, -8.26, 47.24], [1.62, -9.41, 45.24], [-2.51, -7.14, 45.28], [-1.7, -8.25, 43.25], [0.77, -8.26, 43.25], [1.6, -9.4, 41.24], [-2.53, -7.12, 41.25], [-1.7, -8.25, 39.24], [0.77, -8.26, 39.24], [1.61, -9.4, 37.24], [-2.52, -7.13, 37.22], [-1.71, -8.24, 35.15], [0.76, -8.25, 35.23], [1.84, -9.73, 33.65], [-2.44, -7.27, 33.01], [-1.44, -5.18, 48.8], [-5.73, -2.69, 49.49], [-5.0, -3.68, 47.36], [-2.54, -3.69, 47.24], [-1.68, -4.84, 45.24], [-5.81, -2.57, 45.28], [-4.99, -3.68, 43.25], [-2.53, -3.69, 43.25], [-1.7, -4.83, 41.24], [-5.83, -2.55, 41.25], [-4.99, -3.68, 39.24], [-2.53, -3.69, 39.24], [-1.69, -4.83, 37.24], [-5.82, -2.57, 37.21], [-5.01, -3.67, 35.14], [-2.54, -3.68, 35.23], [-1.46, -5.16, 33.65], [-5.74, -2.68, 33.0]], "largest_force_eV_per_A": 0.015}, "run_times": ["structure search with the learned potential PET-MAD and D3 (234 atoms): 350 s on 16 vCPUs (Intel Xeon).", "r²SCAN+rVV10 potentials and edges of a bulk crystal in our DFT code, 2 runs (2 to 6 atoms): 4 to 6 s each on 16 vCPUs (AMD EPYC).", "HSE06 band edges of a bulk crystal in our DFT code, 2 runs (2 to 6 atoms): 6 to 15 s each on 16 vCPUs (AMD EPYC).", "r²SCAN+rVV10 relaxation of a slab in our DFT code, 3 runs (90 to 234 atoms): 85 to 1,012 s each on 16 vCPUs (AMD EPYC).", "r²SCAN+rVV10 single point of a slab in our DFT code, 3 runs (90 to 234 atoms): 42 to 277 s each on 16 vCPUs (AMD EPYC)."]}